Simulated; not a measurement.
{"material": "amorphous Mg₅₉Si₄₁ oxynitride with 10% N", "family": "silicate, aluminate and oxynitride glasses", "design": {"Al": 0, "Mg": 59, "Sr": 0, "La": 0, "Y": 0, "Sc": 0, "Ta": 0, "Ti": 0, "nitrogen": 10}, "nominal_atomic_percent": {"Mg": 25.18, "Si": 17.5, "O": 51.59, "N": 5.73}, "method": "One small cell of this glass, which a learned potential quenched from the melt. r²SCAN in the DFT code relaxed the atoms without spin, in a cell whose volume the potential had set, and HSE06 was run on the result. A gap lies between a cell's highest filled and lowest empty levels at Γ, so tail and defect states count. The formation energy is from the elements' crystals and O₂ and N₂ molecules, with no correction. The quench is many orders of magnitude faster than any real melt's, and the glass has no hydrogen or pores, so a deposited film may be denser or lighter. This composition may crystallise, unmix or lose nitrogen when it is really melted.", "check_against_measurements": "None of these values has been checked against measurements.", "atoms_in_the_cell": {"Mg": 20, "N": 4, "O": 42, "Si": 14}, "shows_crystalline_order": false, "formation_energy_ev_per_atom": -2.76, "r2scan_gap_ev": 4.078, "hse06_gap_ev": 5.066, "relaxation": {"converged": true, "steps": 5, "energy_change_ev": -0.055, "largest_force_left_ev_per_angstrom": 0.047}, "structure_from_the_learned_potential": {"cubic_cell_side_angstrom": 9.861, "positions_angstrom": {"Mg": [[4.925, 5.586, 3.632], [8.816, 5.988, 1.44], [0.211, 1.15, 6.049], [7.784, 7.918, 5.041], [5.079, 1.172, 2.361], [7.165, 0.643, 5.303], [5.522, 0.799, 8.618], [5.559, 4.653, 6.964], [2.996, 2.938, 8.376], [2.024, 5.4, 9.689], [8.792, 9.484, 2.127], [4.189, 9.438, 5.446], [8.612, 5.818, 7.202], [7.692, 7.91, 9.451], [9.775, 8.471, 7.242], [7.445, 3.648, 3.882], [1.888, 0.349, 3.173], [9.834, 1.086, 9.212], [3.982, 7.353, 8.389], [3.71, 7.826, 1.423]], "N": [[7.516, 4.154, 7.542], [2.5, 8.546, 9.591], [0.928, 4.501, 5.139], [3.227, 3.817, 0.454]], "O": [[7.413, 9.339, 3.539], [5.878, 1.556, 0.493], [5.593, 4.52, 9.189], [0.752, 6.625, 0.701], [8.96, 9.439, 5.716], [3.128, 1.45, 2.097], [2.251, 4.778, 7.757], [2.662, 8.812, 4.309], [7.666, 7.809, 1.57], [9.555, 8.712, 9.331], [3.59, 1.083, 8.528], [7.821, 3.467, 0.435], [7.829, 7.612, 7.385], [0.577, 6.56, 7.078], [4.269, 3.143, 6.763], [6.926, 2.208, 2.683], [3.921, 6.281, 0.179], [6.756, 1.468, 7.265], [8.472, 0.997, 0.833], [8.514, 6.103, 5.267], [1.355, 1.737, 4.561], [6.062, 8.86, 5.906], [5.709, 4.088, 4.874], [5.449, 4.835, 1.942], [3.319, 3.529, 4.322], [8.891, 4.892, 3.061], [3.331, 6.672, 3.014], [6.268, 7.033, 3.753], [5.361, 6.58, 7.161], [5.896, 8.634, 8.695], [3.504, 8.795, 7.146], [7.955, 5.899, 9.502], [0.823, 9.094, 1.853], [5.179, 8.948, 2.125], [1.219, 0.175, 7.586], [8.132, 2.468, 5.361], [0.767, 6.872, 3.86], [4.907, 1.373, 4.702], [1.449, 3.407, 2.538], [9.326, 2.115, 7.638], [1.369, 2.146, 0.117], [2.753, 6.408, 5.572]], "Si": [[0.97, 8.24, 0.431], [7.238, 4.477, 9.175], [7.915, 2.589, 7.007], [7.284, 2.062, 1.107], [6.231, 7.945, 7.233], [1.712, 3.277, 4.154], [4.563, 2.909, 5.192], [2.356, 7.214, 4.174], [1.657, 5.51, 6.434], [2.662, 9.651, 8.257], [4.573, 4.805, 0.622], [6.509, 8.219, 2.71], [9.682, 5.573, 4.306], [2.325, 2.655, 1.306]]}}, "structure_relaxed_by_dft": {"cubic_cell_side_angstrom": 9.861, "positions_angstrom": {"Mg": [[4.933, 5.575, 3.619], [8.807, 5.979, 1.434], [0.204, 1.157, 6.055], [7.82, 7.935, 5.044], [5.07, 1.171, 2.342], [7.148, 0.651, 5.311], [5.529, 0.806, 8.626], [5.562, 4.653, 6.962], [3.047, 2.956, 8.385], [2.044, 5.411, 9.722], [8.776, 9.487, 2.113], [4.182, 9.438, 5.444], [8.617, 5.814, 7.17], [7.679, 7.91, 9.455], [9.779, 8.481, 7.258], [7.457, 3.633, 3.892], [1.884, 0.345, 3.175], [9.831, 1.119, 9.216], [3.936, 7.323, 8.371], [3.727, 7.824, 1.4]], "N": [[7.516, 4.157, 7.525], [2.482, 8.534, 9.587], [0.918, 4.498, 5.153], [3.246, 3.814, 0.48]], "O": [[7.408, 9.341, 3.541], [5.88, 1.561, 0.495], [5.594, 4.492, 9.18], [0.743, 6.623, 0.719], [8.965, 9.44, 5.73], [3.118, 1.449, 2.104], [2.301, 4.81, 7.759], [2.655, 8.799, 4.303], [7.667, 7.804, 1.58], [9.544, 8.72, 9.344], [3.588, 1.089, 8.54], [7.818, 3.468, 0.431], [7.815, 7.608, 7.382], [0.583, 6.555, 7.071], [4.282, 3.135, 6.761], [6.916, 2.218, 2.679], [3.943, 6.274, 0.167], [6.762, 1.46, 7.265], [8.464, 1.006, 0.831], [8.506, 6.103, 5.244], [1.347, 1.737, 4.566], [6.06, 8.855, 5.912], [5.71, 4.088, 4.867], [5.481, 4.858, 1.932], [3.319, 3.527, 4.326], [8.89, 4.889, 3.053], [3.328, 6.656, 2.988], [6.256, 7.034, 3.757], [5.348, 6.582, 7.171], [5.887, 8.639, 8.693], [3.503, 8.798, 7.15], [7.948, 5.894, 9.5], [0.807, 9.088, 1.867], [5.186, 8.944, 2.114], [1.216, 0.182, 7.606], [8.13, 2.458, 5.36], [0.766, 6.862, 3.853], [4.916, 1.378, 4.701], [1.446, 3.41, 2.549], [9.317, 2.119, 7.631], [1.354, 2.152, 0.143], [2.762, 6.4, 5.554]], "Si": [[0.956, 8.24, 0.438], [7.24, 4.47, 9.165], [7.91, 2.586, 6.998], [7.281, 2.071, 1.111], [6.218, 7.945, 7.241], [1.71, 3.276, 4.158], [4.568, 2.912, 5.188], [2.358, 7.2, 4.153], [1.668, 5.513, 6.434], [2.66, 9.659, 8.259], [4.597, 4.802, 0.625], [6.507, 8.221, 2.718], [9.685, 5.564, 4.295], [2.322, 2.661, 1.316]]}}, "run_times": ["a learned potential's quench at 7 K/ps in LAMMPS, 4 melts to a run, 4 runs (396 to 403 atoms): 5,246 to 5,516 s each on 4 vCPUs (AMD EPYC).", "a learned potential's quench of 6 small cells in LAMMPS (80 atoms): 216 s on 4 vCPUs (AMD EPYC).", "r²SCAN relaxation, 6 runs (77 to 82 atoms): 23 to 71 s each on 16 vCPUs (Intel Xeon).", "r²SCAN single point, 6 runs (77 to 82 atoms): 8 to 14 s each on 16 vCPUs (Intel Xeon).", "HSE06 single point, 6 runs (77 to 82 atoms): 23 to 40 s each on 16 vCPUs (Intel Xeon)."]}